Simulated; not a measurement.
{"series": "Thermal ALD from Cu(hfac)2 and Al(C2H5)3", "what_changes": "the film or its face", "about": "These values are gathered from the members' own records, and the series may have further members that aren't given here. A pair of members is compared in the methods that have both. The methods disagree on it if two put it in opposite orders, each by more than any stated margin, and it's otherwise too close to tell if one is within that margin. Signs are counted likewise. A percentage is null where the mean size is within the margin. Agreement between methods doesn't show that they're right.", "quantities": [{"quantity": "the lowest temperature at which one dose of the precursor by itself leaves a C atom a nm² in broken ligands, in K", "methods_and_checks": ["Our own mean-field simulations of thermal ALD on one face of the film, every 25 °C from 50 to 650 °C, with rate constants from plane-wave DFT: rev-vdW-DF2's structures and vibrations, and each functional's single points. Doses are 10 Pa of the precursor for 2 s and 100 Pa of each co-reactant for 10 s. optB88-vdW is close kin to rev-vdW-DF2, and RPBE has no dispersion, which can give a molecule a false barrier to landing. The model has only the film's own surface and buries free carbon only where a quantity says so, so it can miss the decomposition that ends a real window. It assumes that by-products never return, so that an uphill cycle can run, that a dose of Si or B limits itself, and that just one layer of a compound film can react in a cycle, and mixes freely. It also assumes that H and a co-reactant's own species don't crowd the precursor's, though in DFT's layers they do. Many windows rest on that, so a note gives rev-vdW-DF2's value with shared crowding where it differs. Each cycle has its own list of steps, whose choice can change a carbon-bearing precursor's growth hundreds of times, and decide whether there is any. A full layer can jam, since a step's products need their whole size in it, which can give a false lack of growth. Growth can be very sensitive to those sizes: making one residue 7% smaller cut one cycle's a hundredfold, and giving fragments that differ only in H their own sizes, in place of one, moved some onsets by over 200 K, in several functionals alike. Growth counts as the film's where it's near its composition, the precursor doesn't go on depositing with its residues, and no one foreign solid stays favoured, with over one atom a nm² of its foreign elements on the face, through all the doses (in unlimited growth, the precursor's) of the last cycle, or of most of the last ones where they swing. One usually is after some dose, so a real film may be impure. Growth doesn't count as self-limited where a longer dose of the precursor, or of a co-reactant with Al or Zn, was found to raise the deposit steeply, to several layers. All four functionals put every checked deposition from a halide, a carbonyl or RuO4 too far uphill, by about half of its enthalpy's mean size, so a lack of growth, or etching, may be false even where they agree. This model missed our pass mark against published processes (70% of each outcome right, and temperatures within 50 K, better than guessing their median and 75% in order). So did an earlier version, whose cases guided its changes. It ran at its own doses, on flat faces, and is fitted to no case, but wasn't built blind to any. Growth counted, self-limited or not, at any temperature that the paper tried, unless one foreign solid stayed favoured. The figures are rev-vdW-DF2's. Its new cases are too few for a pass. Of 6 processes that grew the metal, it grew it in 3, but all of those are just old cases with one more dose. In 6 that grew an oxide or a nitride, it grew no metal, but nothing else either. For 7 precursors, its temperatures of decomposition were a mean 219 K from the published ones (42% of the absolute temperature; +162 K with its sign), or 120 K (23%; +40 K) if their carbon can become graphite, against 85 K for guessing their median. Many of the published ones are only upper bounds, and one is disputed. On the old cases, which are no test of the changes, it grew the metal in 19 of the 24 that did (RPBE in 4, and rev-vdW-DF2 in 2 if every adsorbate crowds every other), and wrongly in 3 of the 11 that didn't. It was off by 78 K (16%; +58 K) in 18 lowest reported temperatures of growth, against 47 K for guessing, and by 267 K (50%; +255 K) in 8 of decomposition, or 126 K (24%; +37 K) with graphite, against 86 K. Temperatures outside 50 to 650 °C count as those ends, and without graphite 9 of the 15 precursors didn't decompose below 650 °C. Most of the processes that grew the metal burn the ligands of Ru, Rh or Ir, and none confirms the model's growth from a chloride, or of a silicide or an aluminide. The model also missed our pass mark on published processes for Co, Cu, Ni, Pt, W and four nitrides, with no silicide or aluminide among them. They were listed beforehand, but the model was then changed after runs on closely related cycles, and a few weren't calculated. In rev-vdW-DF2 it grew the metal in 13 of 15 that did (7 if every adsorbate crowds every other, and 4 in RPBE), though two of those were only a Cu precursor's own decomposition. The count stayed at 13 until more of nitrogen's steps were added, which made it 14, but that came after these results had been seen, so the gain is no test. It grew the metal in just 2 of 12 more that had been set aside as poorer tests. It grew a conducting nitride in 2 of 10 that did, and only from 450 °C. Of 28 that gave an oxide, another nitride or nothing, it wrongly grew the conductor in 11 (4 with that crowding), and nothing in 14. With O₂ or O₃ as the only co-reactant, all 12 processes of Co, Cu, Ni and W really gave oxides, but it gave the metal in 7. It was off by a mean 122 K (23% of the absolute temperature; +89 K with its sign) in 11 lowest reported temperatures of growth, most of all on the nitrides, against 79 K for guessing their median. In 11 temperatures of decomposition, many only bounds and none on Cu or Ni, it was off by 264 K (51%; +264 K), or 135 K (26%; +84 K) with graphite, against 66 K. Those figures count as 650 °C the 2 that didn't grow below that, and the 7 that didn't decompose (1 with graphite)."], "members": [{"member": "η₂-CuAl(001)", "note": "Perhaps lower in rev-vdW-DF2, r²SCAN+rVV10, optB88-vdW and RPBE. As the precursor lands, a ligand already lets go of much of its hold on the metal, so its binding includes that, and its first barriers aren't those of the whole molecule. Whether a search finds such a form is partly chance, and can make similar precursors' binding differ by over 2 eV. The precursor's carbon has no sink in the model's main runs, so any that stays shuts the face, and limits the growth by assumption. A lack of deposition by the precursor alone, or a window's upper end, is therefore no sign that it's stable. In the other limit, if its carbon can also become graphite with no barrier, which may be too easy, the precursor alone still stops up to 650 °C in rev-vdW-DF2. Other residues, or fragments that don't reach bare C, can still shut the face, so that is no sign of stability either. Near or below the simulated amounts of F*, DFT's layers rebuild the face or react, so their saturation is unsure, and a real face may go on reacting.", "rev-vdW-DF2": 323.0, "r²SCAN+rVV10": 323.0, "optB88-vdW": 323.0, "RPBE": 323.0}, {"member": "θ-CuAl₂(001)", "note": "Perhaps lower in rev-vdW-DF2, r²SCAN+rVV10, optB88-vdW and RPBE. As the precursor lands, a ligand already lets go of much of its hold on the metal, so its binding includes that, and its first barriers aren't those of the whole molecule. Whether a search finds such a form is partly chance, and can make similar precursors' binding differ by over 2 eV. The precursor's carbon has no sink in the model's main runs, so any that stays shuts the face, and limits the growth by assumption. A lack of deposition by the precursor alone, or a window's upper end, is therefore no sign that it's stable. In the other limit, if its carbon can also become graphite with no barrier, which may be too easy, the precursor alone still stops up to 650 °C in rev-vdW-DF2. Other residues, or fragments that don't reach bare C, can still shut the face, so that is no sign of stability either. Near or below the simulated amounts of F*, DFT's layers rebuild the face or react, so their saturation is unsure, and a real face may go on reacting.", "rev-vdW-DF2": 323.0, "r²SCAN+rVV10": 323.0, "optB88-vdW": 323.0, "RPBE": 323.0}, {"member": "θ-CuAl₂(101)", "note": "Perhaps lower in rev-vdW-DF2, r²SCAN+rVV10, optB88-vdW and RPBE. As the precursor lands, a ligand already lets go of much of its hold on the metal, so its binding includes that, and its first barriers aren't those of the whole molecule. Whether a search finds such a form is partly chance, and can make similar precursors' binding differ by over 2 eV. The precursor's carbon has no sink in the model's main runs, so any that stays shuts the face, and limits the growth by assumption. A lack of deposition by the precursor alone, or a window's upper end, is therefore no sign that it's stable. In the other limit, if its carbon can also become graphite with no barrier, which may be too easy, the precursor alone still stops up to 650 °C in rev-vdW-DF2. Other residues, or fragments that don't reach bare C, can still shut the face, so that is no sign of stability either. Near or below the simulated amounts of F*, DFT's layers rebuild the face or react, so their saturation is unsure, and a real face may go on reacting.", "rev-vdW-DF2": 323.0, "r²SCAN+rVV10": 323.0, "optB88-vdW": 323.0, "RPBE": 323.0}], "agreement": {"margin": 25.0, "all methods but RPBE": {"on_each_member's_sign": {"agree": 3, "disagree": 0}, "on_each_pair's_order": {"agree": 0, "disagree": 0, "too_close_to_tell": 3}}, "all methods": {"on_each_member's_sign": {"agree": 3, "disagree": 0}, "on_each_pair's_order": {"agree": 0, "disagree": 0, "too_close_to_tell": 3}}, "r²SCAN+rVV10 against rev-vdW-DF2": {"on_each_member's_sign": {"agree": 3, "disagree": 0}, "on_each_pair's_order": {"agree": 0, "disagree": 0, "too_close_to_tell": 3}, "mean_difference": 0.0, "mean_absolute_difference_as_percent_of_the_mean_size": 0.0, "mean_absolute_difference_in_changes_between_members_as_percent_of_their_mean_size": null}, "optB88-vdW against rev-vdW-DF2": {"on_each_member's_sign": {"agree": 3, "disagree": 0}, "on_each_pair's_order": {"agree": 0, "disagree": 0, "too_close_to_tell": 3}, "mean_difference": 0.0, "mean_absolute_difference_as_percent_of_the_mean_size": 0.0, "mean_absolute_difference_in_changes_between_members_as_percent_of_their_mean_size": null}, "RPBE against rev-vdW-DF2": {"on_each_member's_sign": {"agree": 3, "disagree": 0}, "on_each_pair's_order": {"agree": 0, "disagree": 0, "too_close_to_tell": 3}, "mean_difference": 0.0, "mean_absolute_difference_as_percent_of_the_mean_size": 0.0, "mean_absolute_difference_in_changes_between_members_as_percent_of_their_mean_size": null}}}, {"quantity": "the width of the film's window of self-limited growth up to 400 °C, in K (25 for each temperature in it)", "methods_and_checks": ["Our own mean-field simulations of thermal ALD on one face of the film, every 25 °C from 50 to 650 °C, with rate constants from plane-wave DFT: rev-vdW-DF2's structures and vibrations, and each functional's single points. Doses are 10 Pa of the precursor for 2 s and 100 Pa of each co-reactant for 10 s. optB88-vdW is close kin to rev-vdW-DF2, and RPBE has no dispersion, which can give a molecule a false barrier to landing. The model has only the film's own surface and buries free carbon only where a quantity says so, so it can miss the decomposition that ends a real window. It assumes that by-products never return, so that an uphill cycle can run, that a dose of Si or B limits itself, and that just one layer of a compound film can react in a cycle, and mixes freely. It also assumes that H and a co-reactant's own species don't crowd the precursor's, though in DFT's layers they do. Many windows rest on that, so a note gives rev-vdW-DF2's value with shared crowding where it differs. Each cycle has its own list of steps, whose choice can change a carbon-bearing precursor's growth hundreds of times, and decide whether there is any. A full layer can jam, since a step's products need their whole size in it, which can give a false lack of growth. Growth can be very sensitive to those sizes: making one residue 7% smaller cut one cycle's a hundredfold, and giving fragments that differ only in H their own sizes, in place of one, moved some onsets by over 200 K, in several functionals alike. Growth counts as the film's where it's near its composition, the precursor doesn't go on depositing with its residues, and no one foreign solid stays favoured, with over one atom a nm² of its foreign elements on the face, through all the doses (in unlimited growth, the precursor's) of the last cycle, or of most of the last ones where they swing. One usually is after some dose, so a real film may be impure. Growth doesn't count as self-limited where a longer dose of the precursor, or of a co-reactant with Al or Zn, was found to raise the deposit steeply, to several layers. All four functionals put every checked deposition from a halide, a carbonyl or RuO4 too far uphill, by about half of its enthalpy's mean size, so a lack of growth, or etching, may be false even where they agree. This model missed our pass mark against published processes (70% of each outcome right, and temperatures within 50 K, better than guessing their median and 75% in order). So did an earlier version, whose cases guided its changes. It ran at its own doses, on flat faces, and is fitted to no case, but wasn't built blind to any. Growth counted, self-limited or not, at any temperature that the paper tried, unless one foreign solid stayed favoured. The figures are rev-vdW-DF2's. Its new cases are too few for a pass. Of 6 processes that grew the metal, it grew it in 3, but all of those are just old cases with one more dose. In 6 that grew an oxide or a nitride, it grew no metal, but nothing else either. For 7 precursors, its temperatures of decomposition were a mean 219 K from the published ones (42% of the absolute temperature; +162 K with its sign), or 120 K (23%; +40 K) if their carbon can become graphite, against 85 K for guessing their median. Many of the published ones are only upper bounds, and one is disputed. On the old cases, which are no test of the changes, it grew the metal in 19 of the 24 that did (RPBE in 4, and rev-vdW-DF2 in 2 if every adsorbate crowds every other), and wrongly in 3 of the 11 that didn't. It was off by 78 K (16%; +58 K) in 18 lowest reported temperatures of growth, against 47 K for guessing, and by 267 K (50%; +255 K) in 8 of decomposition, or 126 K (24%; +37 K) with graphite, against 86 K. Temperatures outside 50 to 650 °C count as those ends, and without graphite 9 of the 15 precursors didn't decompose below 650 °C. Most of the processes that grew the metal burn the ligands of Ru, Rh or Ir, and none confirms the model's growth from a chloride, or of a silicide or an aluminide. The model also missed our pass mark on published processes for Co, Cu, Ni, Pt, W and four nitrides, with no silicide or aluminide among them. They were listed beforehand, but the model was then changed after runs on closely related cycles, and a few weren't calculated. In rev-vdW-DF2 it grew the metal in 13 of 15 that did (7 if every adsorbate crowds every other, and 4 in RPBE), though two of those were only a Cu precursor's own decomposition. The count stayed at 13 until more of nitrogen's steps were added, which made it 14, but that came after these results had been seen, so the gain is no test. It grew the metal in just 2 of 12 more that had been set aside as poorer tests. It grew a conducting nitride in 2 of 10 that did, and only from 450 °C. Of 28 that gave an oxide, another nitride or nothing, it wrongly grew the conductor in 11 (4 with that crowding), and nothing in 14. With O₂ or O₃ as the only co-reactant, all 12 processes of Co, Cu, Ni and W really gave oxides, but it gave the metal in 7. It was off by a mean 122 K (23% of the absolute temperature; +89 K with its sign) in 11 lowest reported temperatures of growth, most of all on the nitrides, against 79 K for guessing their median. In 11 temperatures of decomposition, many only bounds and none on Cu or Ni, it was off by 264 K (51%; +264 K), or 135 K (26%; +84 K) with graphite, against 66 K. Those figures count as 650 °C the 2 that didn't grow below that, and the 7 that didn't decompose (1 with graphite)."], "members": [{"member": "η₂-CuAl(001)", "note": "As the precursor lands, a ligand already lets go of much of its hold on the metal, so its binding includes that, and its first barriers aren't those of the whole molecule. Whether a search finds such a form is partly chance, and can make similar precursors' binding differ by over 2 eV. The precursor's carbon has no sink in the model's main runs, so any that stays shuts the face, and limits the growth by assumption. A lack of deposition by the precursor alone, or a window's upper end, is therefore no sign that it's stable. In the other limit, if its carbon can also become graphite with no barrier, which may be too easy, the precursor alone still stops up to 650 °C in rev-vdW-DF2. Other residues, or fragments that don't reach bare C, can still shut the face, so that is no sign of stability either. Near or below the simulated amounts of F*, DFT's layers rebuild the face or react, so their saturation is unsure, and a real face may go on reacting.", "rev-vdW-DF2": 0.0, "r²SCAN+rVV10": 0.0, "optB88-vdW": 0.0, "RPBE": 0.0}, {"member": "θ-CuAl₂(001)", "note": "As the precursor lands, a ligand already lets go of much of its hold on the metal, so its binding includes that, and its first barriers aren't those of the whole molecule. Whether a search finds such a form is partly chance, and can make similar precursors' binding differ by over 2 eV. The precursor's carbon has no sink in the model's main runs, so any that stays shuts the face, and limits the growth by assumption. A lack of deposition by the precursor alone, or a window's upper end, is therefore no sign that it's stable. In the other limit, if its carbon can also become graphite with no barrier, which may be too easy, the precursor alone still stops up to 650 °C in rev-vdW-DF2. Other residues, or fragments that don't reach bare C, can still shut the face, so that is no sign of stability either. Near or below the simulated amounts of F*, DFT's layers rebuild the face or react, so their saturation is unsure, and a real face may go on reacting.", "rev-vdW-DF2": 0.0, "r²SCAN+rVV10": 0.0, "optB88-vdW": 0.0, "RPBE": 0.0}, {"member": "θ-CuAl₂(101)", "note": "As the precursor lands, a ligand already lets go of much of its hold on the metal, so its binding includes that, and its first barriers aren't those of the whole molecule. Whether a search finds such a form is partly chance, and can make similar precursors' binding differ by over 2 eV. The precursor's carbon has no sink in the model's main runs, so any that stays shuts the face, and limits the growth by assumption. A lack of deposition by the precursor alone, or a window's upper end, is therefore no sign that it's stable. In the other limit, if its carbon can also become graphite with no barrier, which may be too easy, the precursor alone still stops up to 650 °C in rev-vdW-DF2. Other residues, or fragments that don't reach bare C, can still shut the face, so that is no sign of stability either. Near or below the simulated amounts of F*, DFT's layers rebuild the face or react, so their saturation is unsure, and a real face may go on reacting.", "rev-vdW-DF2": 0.0, "r²SCAN+rVV10": 0.0, "optB88-vdW": 0.0, "RPBE": 0.0}], "agreement": {"margin": 25.0, "all methods but RPBE": {"on_each_member's_sign": {"agree": 0, "disagree": 0, "too_close_to_tell": 3}, "on_each_pair's_order": {"agree": 0, "disagree": 0, "too_close_to_tell": 3}}, "all methods": {"on_each_member's_sign": {"agree": 0, "disagree": 0, "too_close_to_tell": 3}, "on_each_pair's_order": {"agree": 0, "disagree": 0, "too_close_to_tell": 3}}, "r²SCAN+rVV10 against rev-vdW-DF2": {"on_each_member's_sign": {"agree": 0, "disagree": 0, "too_close_to_tell": 3}, "on_each_pair's_order": {"agree": 0, "disagree": 0, "too_close_to_tell": 3}, "mean_difference": 0.0, "mean_absolute_difference_as_percent_of_the_mean_size": null, "mean_absolute_difference_in_changes_between_members_as_percent_of_their_mean_size": null}, "optB88-vdW against rev-vdW-DF2": {"on_each_member's_sign": {"agree": 0, "disagree": 0, "too_close_to_tell": 3}, "on_each_pair's_order": {"agree": 0, "disagree": 0, "too_close_to_tell": 3}, "mean_difference": 0.0, "mean_absolute_difference_as_percent_of_the_mean_size": null, "mean_absolute_difference_in_changes_between_members_as_percent_of_their_mean_size": null}, "RPBE against rev-vdW-DF2": {"on_each_member's_sign": {"agree": 0, "disagree": 0, "too_close_to_tell": 3}, "on_each_pair's_order": {"agree": 0, "disagree": 0, "too_close_to_tell": 3}, "mean_difference": 0.0, "mean_absolute_difference_as_percent_of_the_mean_size": null, "mean_absolute_difference_in_changes_between_members_as_percent_of_their_mean_size": null}}}]}